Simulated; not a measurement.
{"material": "F-43m ZnTe(110) on Ia-3 Lu₂O₃(110)", "family": "junctions of semiconductors and insulators", "design": {"substrate": "Lu2O3", "film": "ZnTe", "fit": 1}, "method": "One abrupt interface between two stoichiometric slabs in vacuum, at 0 K, with the film strained to the substrate. Indices are on the axes of each space group's standard setting. Each crystal was relaxed beforehand in r²SCAN+rVV10 in VASP. The learned potential PET-MAD ranked its faces and endings, and with D3 chose the arrangement, and but for magnetic metals and some other magnets set the film's thinning and inner displacements and each slab's far face, which DFT holds as they are. r²SCAN+rVV10 in our DFT code (PAW, 480 eV, dipole correction) relaxed up to 6 Å on each side of the interface, and the same atoms of each slab alone, for up to three pairs of endings. The values are those of the pair with the highest work of separation less the cost of its two cuts, which is the potential's less what the bare slabs gain in DFT. Band edges are those of the unstrained bulk crystals in HSE06, plus any spin–orbit shift from r²SCAN in VASP, lined up by the atoms' potentials in each slab's middle, and followed to the interface along any field there.", "check_against_measurements": {"summary": "The valence offsets were compared with published measurements on 103 pairs, whatever face was measured, and the conduction offsets on 40, many of them derived from measured gaps. They were 0.91 and 0.93 eV off (root mean square). Half of the valence offsets were within 0.38 eV, but 19 missed by over 1 eV, and the worst by 3.9 eV. Sorted afterwards, those with a face that is said to be made neutral by a partly filled plane, or with a warning of a field, did no better than predicting no change, and those with a gap of over 6 eV were about 1.2 eV off. The work and the dipole are unchecked. About a fifth of the library was added after this comparison: most of its magnets, ordered alloys and semimetals, every crystal of over 24 atoms, and those with Pr, Nd or a noble gas.", "properties": {"valence offset": {"bar": "missed, with a mean error in a change of 0.92 eV, against a bar of 0.35 and 1.76 for predicting no change", "least_change_taken_as_resolved": "0.95 eV"}, "conduction offset": {"bar": "missed, with a mean error in a change of 0.70 eV, against a bar of 0.35 and 1.42 for predicting no change", "least_change_taken_as_resolved": "0.95 eV"}}}, "warnings": ["The 4f electrons of Lu are held in the core, as for a trivalent atom, by pslibrary's PAW files with an added f projector that was set by agreement with VASP.", "Only those faces of Lu₂O₃ that have small cells were tried, so it may have one of lower energy.", "Nothing tests how far the two crystals would react in time, or whether this interface could be grown. Other faces, endings or oxygen contents can give very different values."], "caution": "Some of these results are doubtful; see the notes after them.", "substrate": {"formula": "Lu2O3", "space_group": "Ia-3", "face": "(110)", "cells_in_the_ending": 1, "outer_planes_before_relaxing": "LuO₃, Lu₃O₂ at 0.4 Å, O at 0.6 Å, Lu₃O₃ at 2.0 Å", "on_the_relaxed_bare_face": "each element's outermost atom lies at a depth of 0.0 Å for O and 0.2 Å for Lu", "hse06_gap_eV": 5.72, "r2scan_rvv10_gap_without_spin_orbit_coupling_eV": 4.64, "spin_orbit_coupling_included": true, "bare_ionisation_energy_eV": 6.21, "bare_electron_affinity_eV": 0.5}, "film": {"formula": "ZnTe", "space_group": "F-43m", "face": "(110)", "cells_in_the_ending": 1, "outer_planes_before_relaxing": "ZnTe, ZnTe at 2.2 Å", "on_the_relaxed_bare_face": "each element's outermost atom lies at a depth of 0.0 Å for Te and 0.8 Å for Zn", "note": "The lattice lengths are the unstrained crystal's, and the bare levels the strained film's.", "hse06_gap_eV": 2.03, "r2scan_rvv10_gap_without_spin_orbit_coupling_eV": 1.83, "spin_orbit_coupling_included": true, "bare_ionisation_energy_eV": 5.34, "bare_electron_affinity_eV": 3.31}, "fit": "6 cells of ZnTe(110) on 2 of Lu₂O₃(110), with [1-1-1] along [001], in 148.3 Å² and 308 atoms; the film is strained by −2.9% and −2.9% in the plane and +2.3% along its normal", "values": {"valence_offset_eV": 2.43, "conduction_offset_eV": -1.25, "work_of_separation_J_per_m2": 0.57, "shortest_distance_across_A": 1.96, "interface_dipole_eV": 1.57, "alignment": "straddling (type I), with the lower conduction edge in ZnTe and the higher valence edge in ZnTe"}, "standard_errors": {"work_of_separation_J_per_m2": 0.01, "valence_offset_eV": 0.33, "conduction_offset_eV": 0.33, "interface_dipole_eV": 0.23, "shortest_distance_across_A": 0.02}, "definitions": {"valence_offset_eV": "The film's valence edge less the substrate's.", "conduction_offset_eV": "The film's conduction edge less the substrate's.", "work_of_separation_J_per_m2": "The energy to part the interface into two relaxed slabs, with the film still strained.", "shortest_distance_across_A": "The shortest distance between an atom of the substrate and one of the film.", "interface_dipole_eV": "How far joining raises the film's levels against the substrate's, from where a common vacuum level puts them.", "standard_errors": "Rough allowances for tied endings, a field in a slab, charge in r²SCAN's bands or a semimetal's gap on the k-mesh. They aren't statistical, and leave out the method's own error."}, "search": ["the learned potential PET-MAD, with D3's dispersion, relaxed 64 placings of 2 pairs of endings, and has a work of separation of 0.63 J/m² for this one", "Lu₂O₃ ends, before relaxing and in one cell of its face, in LuO₃, Lu₃O₂ at 0.4 Å, O at 0.6 Å, Lu₃O₃ at 2.0 Å", "ZnTe ends, before relaxing and in one cell of its face, in ZnTe, ZnTe at 2.2 Å"], "other_endings": ["in the same DFT with Lu₂O₃ ending in Lu₃O₃, LuO₃ at 0.4 Å, LuO₃ at 1.8 Å, Lu₃O₂ at 2.2 Å, which ranks 0.03 J/m² behind: valence offset +1.77 eV, conduction offset −1.92 eV, dipole +1.11 eV and work of separation 0.55 J/m², with a bare ionisation energy of 6.00 eV for Lu₂O₃ and Zn–O nearest across (its joined cell's furthest atom, of O, moved 0.84 Å)", "another pair of endings ties with the first, in this ranking or in the potential's alone, so its values could have come first"], "bonding": "shortest distance across 1.96 Å (Zn–O, the film's atom first); contacts within 1.17 times their covalent radii and 0.7 Å of both atoms' shortest: Zn–O 2.7 per nm² at 1.96–2.08 Å, Te–Lu 6.1 per nm² at 3.02–3.75 Å, Zn–Lu 0.7 per nm² at 3.34 Å", "structure": {"cell_A": [[5.912, 8.36, 0.0], [-11.824, 8.36, 0.0], [0.0, 0.0, 50.4]], "symbols": "Lu O O O Lu Lu O O O Lu O Lu O O Lu Lu O O Lu O Lu O O O Lu Lu O O O Lu O Lu O O Lu Lu O O Lu O Lu O O O Lu Lu O O O Lu O Lu O O Lu Lu O O Lu O Lu O O O Lu Lu O O O Lu O Lu O O Lu Lu O O Lu O Lu O O O Lu Lu O O O Lu O Lu O O Lu Lu O O Lu O Lu O O O Lu Lu O O O Lu O Lu O O Lu Lu O O Lu O Lu O O O Lu Lu O O O Lu O Lu O O Lu Lu O O Lu O Lu O O O Lu Lu O O O Lu O Lu O O Lu Lu O O Lu O Lu O O O Lu Lu O O O Lu O Lu O O Lu Lu O O Lu O Lu O O O Lu Lu O O O Lu O Lu O O Lu Lu O O Lu O Zn Te Zn Te Zn Te Zn Te Zn Te Zn Te Zn Te Zn Te Zn Te Zn Te Zn Te Zn Te Zn Te Zn Te Zn Te Zn Te Zn Te Zn Te Zn Te Zn Te Zn Te Zn Te Zn Te Zn Te Zn Te Zn Te Zn Te Zn Te Zn Te Zn Te Zn Te Zn Te Zn Te Zn Te Zn Te Zn Te Zn Te Zn Te Zn Te Zn Te Zn Te Zn Te Zn Te Zn Te Zn Te Zn Te Zn Te Zn Te Zn Te Zn Te Zn Te Zn Te Zn Te Zn Te", "substrate_atoms": 200, "positions_from_the_learned_potential_A": [[1.67, 4.94, 6.75], [5.23, 7.74, 6.68], [-6.86, 9.11, 6.67], [-8.02, 13.32, 6.75], [-7.61, 11.17, 6.94], [-1.71, 7.02, 6.96], [-5.55, 11.52, 7.07], [1.95, 2.93, 7.02], [-0.44, 5.33, 6.84], [-4.77, 9.49, 7.12], [-0.74, 8.27, 8.28], [4.24, 6.38, 8.25], [1.95, 6.17, 8.41], [-0.46, 2.19, 8.57], [-4.39, 12.5, 8.5], [-7.42, 8.33, 8.59], [-5.45, 14.47, 8.68], [-7.92, 10.46, 8.93], [-10.19, 10.31, 8.89], [-5.26, 8.45, 8.94], [-1.29, 7.15, 10.25], [-5.45, 11.51, 10.3], [-7.87, 13.8, 10.27], [-0.45, 5.08, 10.39], [1.68, 5.51, 10.48], [-4.26, 9.69, 10.46], [1.97, 3.37, 10.55], [0.81, 7.6, 10.63], [-11.0, 9.11, 10.64], [-7.57, 11.65, 10.7], [3.79, 8.36, 11.97], [-4.63, 12.68, 12.05], [-2.25, 6.5, 12.05], [-8.16, 10.13, 12.2], [4.43, 6.27, 12.29], [1.48, 2.09, 12.29], [-0.7, 2.41, 12.37], [2.25, 6.04, 12.52], [1.67, 8.22, 12.53], [-6.74, 12.55, 12.61], [-4.24, 9.27, 13.86], [2.12, 3.41, 13.94], [-0.83, 4.95, 13.94], [-10.85, 9.18, 14.02], [-1.67, 7.04, 14.1], [-7.59, 11.22, 14.1], [0.45, 7.46, 14.18], [4.94, 7.13, 14.26], [-6.36, 9.41, 14.26], [1.28, 5.36, 14.34], [-6.62, 12.45, 15.59], [1.28, 2.23, 15.67], [-3.93, 10.41, 15.67], [2.51, 6.41, 15.82], [-7.39, 8.36, 15.91], [-1.48, 4.18, 15.91], [-8.42, 10.31, 15.99], [-1.98, 6.31, 16.14], [-7.19, 14.49, 16.15], [0.7, 4.27, 16.23], [-7.19, 11.36, 17.48], [0.45, 7.31, 17.56], [-10.85, 9.59, 17.56], [-6.36, 9.26, 17.64], [-4.24, 9.68, 17.72], [1.67, 5.5, 17.72], [4.94, 7.54, 17.8], [-5.08, 11.78, 17.88], [-8.04, 13.31, 17.88], [-1.67, 7.45, 17.96], [0.8, 4.18, 19.21], [-7.57, 8.5, 19.3], [-8.16, 10.68, 19.29], [-5.18, 14.32, 19.45], [1.47, 2.1, 19.53], [-7.38, 14.64, 19.57], [2.27, 6.61, 19.63], [-3.67, 10.2, 19.79], [-1.29, 4.02, 19.79], [-9.7, 8.35, 19.84], [1.69, 5.12, 21.14], [5.16, 7.5, 21.33], [-6.75, 9.11, 21.21], [-7.87, 13.38, 21.29], [-7.58, 11.24, 21.38], [-1.7, 7.01, 21.45], [-5.43, 11.66, 21.45], [2.0, 2.97, 21.49], [-0.44, 5.21, 21.55], [-4.67, 9.54, 21.6], [-0.7, 8.36, 22.76], [4.18, 6.42, 23.03], [2.0, 6.23, 22.9], [-0.31, 2.35, 23.12], [-4.42, 12.52, 23.08], [1.5, 8.27, 23.12], [-5.7, 14.05, 23.83], [-7.87, 10.53, 23.33], [-10.04, 10.35, 23.33], [-5.28, 8.56, 23.6], [-1.29, 13.3, 6.75], [-3.64, 7.74, 6.68], [2.01, 9.11, 6.67], [-5.06, 4.96, 6.75], [1.26, 11.17, 6.94], [-4.66, 15.38, 6.96], [-2.59, 3.16, 7.07], [-1.0, 11.29, 7.02], [-3.39, 13.69, 6.84], [4.1, 9.49, 7.12], [-9.61, 8.27, 8.28], [-4.63, 6.38, 8.25], [-6.92, 6.17, 8.41], [-3.42, 10.55, 8.57], [-1.44, 4.14, 8.5], [1.44, 8.33, 8.59], [-2.49, 6.11, 8.68], [0.95, 10.46, 8.93], [-1.32, 10.31, 8.89], [3.61, 8.45, 8.94], [-4.24, 15.51, 10.25], [-2.5, 3.15, 10.3], [-4.91, 5.44, 10.27], [-3.4, 13.44, 10.39], [-7.19, 5.51, 10.48], [-1.3, 1.33, 10.46], [-0.98, 11.73, 10.55], [-8.06, 7.6, 10.63], [-2.14, 9.11, 10.64], [-4.62, 3.29, 10.7], [-5.08, 8.36, 11.97], [-1.67, 4.32, 12.05], [-5.21, 14.86, 12.05], [0.7, 10.13, 12.2], [-4.43, 6.27, 12.29], [-1.48, 10.45, 12.29], [-3.66, 10.77, 12.37], [-6.62, 6.04, 12.52], [-7.19, 8.22, 12.53], [-3.79, 4.18, 12.61], [-1.28, 0.91, 13.86], [-0.83, 11.77, 13.94], [-3.79, 13.31, 13.94], [-1.98, 9.18, 14.02], [-4.63, 15.4, 14.1], [1.28, 11.22, 14.1], [-8.42, 7.46, 14.18], [-3.93, 7.13, 14.26], [2.51, 9.41, 14.26], [-7.59, 5.36, 14.34], [-3.66, 4.09, 15.59], [-1.67, 10.59, 15.67], [-0.97, 2.05, 15.67], [-6.36, 6.41, 15.82], [1.48, 8.36, 15.91], [-4.43, 12.54, 15.91], [0.45, 10.31, 15.99], [-4.94, 14.68, 16.14], [-4.24, 6.13, 16.15], [-2.25, 12.63, 16.23], [1.67, 11.36, 17.48], [-8.42, 7.31, 17.56], [-1.98, 9.59, 17.56], [2.51, 9.26, 17.64], [-1.28, 1.32, 17.72], [-7.19, 5.5, 17.72], [-3.93, 7.54, 17.8], [-2.12, 3.41, 17.88], [-5.08, 4.95, 17.88], [-10.54, 7.45, 17.96], [-2.12, 12.54, 19.26], [1.28, 8.51, 19.33], [0.73, 10.74, 19.38], [-2.26, 5.94, 19.48], [-1.47, 10.43, 19.58], [-4.44, 6.24, 19.54], [-6.62, 6.58, 19.63], [-0.72, 1.81, 19.8], [-4.23, 12.41, 19.75], [-0.84, 8.35, 19.86], [-7.17, 5.13, 21.19], [-3.86, 7.59, 21.24], [2.08, 9.16, 21.26], [-4.95, 4.99, 21.29], [1.28, 11.21, 21.48], [-4.57, 15.48, 21.35], [-2.49, 3.25, 21.54], [-0.98, 11.28, 21.64], [-3.45, 13.61, 21.61], [-1.57, 1.18, 21.77], [-9.62, 8.41, 22.74], [-4.66, 6.51, 22.92], [-6.83, 6.35, 22.88], [-3.44, 10.53, 23.08], [-1.44, 4.19, 23.11], [-7.44, 8.41, 23.18], [-2.66, 5.9, 23.1], [0.84, 10.42, 23.76], [-1.3, 10.21, 23.41], [3.63, 8.4, 23.36], [1.61, 5.88, 42.96], [-3.06, 3.79, 43.73], [-1.86, 3.8, 41.4], [-0.3, 5.88, 41.25], [-4.77, 5.89, 39.06], [-3.23, 3.8, 39.13], [-1.83, 3.8, 36.9], [-0.29, 5.89, 36.9], [1.13, 5.89, 34.7], [-3.25, 3.8, 34.7], [-1.83, 3.8, 32.5], [-0.29, 5.89, 32.5], [1.22, 5.84, 30.42], [-3.32, 3.81, 30.37], [-1.84, 3.77, 28.26], [-0.48, 5.95, 28.46], [1.3, 5.92, 26.72], [-2.9, 3.82, 25.89], [-4.3, 10.06, 42.96], [-8.97, 7.97, 43.73], [-7.77, 7.98, 41.4], [-6.21, 10.06, 41.25], [1.14, 1.71, 39.06], [-9.14, 7.98, 39.13], [-7.74, 7.98, 36.9], [-6.21, 10.07, 36.9], [-4.78, 10.07, 34.7], [-9.16, 7.98, 34.7], [-7.74, 7.98, 32.5], [-6.21, 10.07, 32.5], [-4.92, 10.13, 30.18], [-9.14, 7.95, 30.3], [-7.7, 8.1, 28.11], [-6.05, 10.04, 27.83], [-4.24, 9.66, 24.82], [-9.11, 7.93, 25.89], [-10.21, 10.06, 42.96], [2.85, 7.97, 43.73], [4.05, 7.98, 41.4], [-0.3, 1.7, 41.25], [1.14, 10.07, 39.06], [2.69, 7.98, 39.13], [4.09, 7.98, 36.9], [-0.29, 1.71, 36.9], [1.13, 1.71, 34.7], [2.66, 7.98, 34.7], [4.09, 7.98, 32.5], [-0.29, 1.71, 32.5], [-10.61, 10.07, 30.4], [2.63, 8.0, 30.36], [4.09, 7.91, 28.22], [-0.33, 1.68, 28.29], [-10.28, 10.09, 26.6], [2.65, 7.94, 26.07], [-4.3, 5.88, 42.96], [-3.06, 12.15, 43.73], [-1.86, 12.16, 41.4], [-6.21, 5.88, 41.25], [-4.77, 14.25, 39.06], [-3.23, 12.16, 39.13], [-1.83, 12.17, 36.9], [-6.21, 5.89, 36.9], [-4.78, 5.89, 34.7], [-3.25, 12.16, 34.7], [-1.83, 12.17, 32.5], [-6.21, 5.89, 32.5], [-4.8, 5.94, 30.31], [-3.25, 12.16, 30.28], [-1.84, 12.16, 28.07], [-6.19, 5.93, 28.07], [-4.19, 5.96, 26.47], [-3.2, 12.09, 25.81], [-4.3, 14.24, 42.96], [-8.97, 12.15, 43.73], [-7.77, 12.16, 41.4], [-6.21, 14.25, 41.25], [1.14, 5.89, 39.06], [2.69, 3.8, 39.13], [-7.74, 12.17, 36.9], [-6.21, 14.25, 36.9], [-4.78, 14.26, 34.7], [2.66, 3.8, 34.7], [-7.74, 12.17, 32.5], [-6.21, 14.25, 32.5], [-4.81, 14.24, 30.25], [-9.07, 12.14, 30.24], [-7.65, 12.05, 27.98], [-6.19, 14.22, 27.97], [-4.93, 14.31, 25.61], [2.57, 3.92, 25.78], [1.61, 10.06, 42.96], [-3.06, 7.97, 43.73], [-1.86, 7.98, 41.4], [-0.3, 10.06, 41.25], [-4.77, 10.07, 39.06], [-3.23, 7.98, 39.13], [-1.83, 7.98, 36.9], [-0.29, 10.07, 36.9], [1.13, 10.07, 34.7], [-3.25, 7.98, 34.7], [-1.83, 7.98, 32.5], [-0.29, 10.07, 32.5], [1.07, 10.08, 30.26], [-3.31, 8.07, 30.34], [-1.83, 8.2, 28.22], [-0.18, 10.18, 27.94], [1.36, 10.24, 25.66], [-2.65, 7.88, 25.8]], "relaxed_positions_A": [[1.67, 4.94, 6.75], [5.23, 7.74, 6.68], [-6.86, 9.11, 6.67], [-8.02, 13.32, 6.75], [-7.61, 11.17, 6.94], [-1.71, 7.02, 6.96], [-5.55, 11.52, 7.07], [1.95, 2.93, 7.02], [-0.44, 5.33, 6.84], [-4.77, 9.49, 7.12], [-0.74, 8.27, 8.28], [4.24, 6.38, 8.25], [1.95, 6.17, 8.41], [-0.46, 2.19, 8.57], [-4.39, 12.5, 8.5], [-7.42, 8.33, 8.59], [-5.45, 14.47, 8.68], [-7.92, 10.46, 8.93], [-10.19, 10.31, 8.89], [-5.26, 8.45, 8.94], [-1.29, 7.15, 10.25], [-5.45, 11.51, 10.3], [-7.87, 13.8, 10.27], [-0.45, 5.08, 10.39], [1.68, 5.51, 10.48], [-4.26, 9.69, 10.46], [1.97, 3.37, 10.55], [0.81, 7.6, 10.63], [-11.0, 9.11, 10.64], [-7.57, 11.65, 10.7], [3.79, 8.36, 11.97], [-4.63, 12.68, 12.05], [-2.25, 6.5, 12.05], [-8.16, 10.13, 12.2], [4.43, 6.27, 12.29], [1.48, 2.09, 12.29], [-0.7, 2.41, 12.37], [2.25, 6.04, 12.52], [1.67, 8.22, 12.53], [-6.74, 12.55, 12.61], [-4.24, 9.27, 13.86], [2.12, 3.41, 13.94], [-0.83, 4.95, 13.94], [-10.85, 9.18, 14.02], [-1.67, 7.04, 14.1], [-7.59, 11.22, 14.1], [0.45, 7.46, 14.18], [4.94, 7.13, 14.26], [-6.36, 9.41, 14.26], [1.28, 5.36, 14.34], [-6.62, 12.45, 15.59], [1.28, 2.23, 15.67], [-3.93, 10.41, 15.67], [2.51, 6.41, 15.82], [-7.39, 8.36, 15.91], [-1.48, 4.18, 15.91], [-8.42, 10.31, 15.99], [-1.98, 6.31, 16.14], [-7.19, 14.49, 16.15], [0.7, 4.27, 16.23], [-7.19, 11.36, 17.48], [0.45, 7.31, 17.56], [-10.85, 9.59, 17.56], [-6.36, 9.26, 17.64], [-4.24, 9.68, 17.72], [1.67, 5.5, 17.72], [4.94, 7.54, 17.8], [-5.08, 11.78, 17.88], [-8.04, 13.31, 17.88], [-1.67, 7.45, 17.96], [0.81, 4.18, 19.19], [-7.59, 8.5, 19.27], [-8.18, 10.67, 19.26], [-5.18, 14.31, 19.44], [1.47, 2.1, 19.51], [-7.38, 14.64, 19.54], [2.27, 6.61, 19.6], [-3.66, 10.23, 19.76], [-1.28, 4.02, 19.76], [-9.71, 8.35, 19.82], [1.71, 5.1, 21.1], [5.16, 7.51, 21.27], [-6.75, 9.13, 21.15], [-7.87, 13.38, 21.24], [-7.58, 11.24, 21.33], [-1.7, 7.0, 21.4], [-5.43, 11.65, 21.4], [2.02, 2.97, 21.44], [-0.43, 5.21, 21.5], [-4.67, 9.54, 21.54], [-0.7, 8.35, 22.7], [4.18, 6.44, 22.94], [2.02, 6.25, 22.82], [-0.32, 2.35, 23.02], [-4.42, 12.51, 23.01], [1.51, 8.27, 23.04], [-5.68, 14.08, 23.71], [-7.9, 10.51, 23.26], [-10.04, 10.32, 23.25], [-5.27, 8.57, 23.51], [-1.29, 13.3, 6.75], [-3.64, 7.74, 6.68], [2.01, 9.11, 6.67], [-5.06, 4.96, 6.75], [1.26, 11.17, 6.94], [-4.66, 15.38, 6.96], [-2.59, 3.16, 7.07], [-1.0, 11.29, 7.02], [-3.39, 13.69, 6.84], [4.1, 9.49, 7.12], [-9.61, 8.27, 8.28], [-4.63, 6.38, 8.25], [-6.92, 6.17, 8.41], [-3.42, 10.55, 8.57], [-1.44, 4.14, 8.5], [1.44, 8.33, 8.59], [-2.49, 6.11, 8.68], [0.95, 10.46, 8.93], [-1.32, 10.31, 8.89], [3.61, 8.45, 8.94], [-4.24, 15.51, 10.25], [-2.5, 3.15, 10.3], [-4.91, 5.44, 10.27], [-3.4, 13.44, 10.39], [-7.19, 5.51, 10.48], [-1.3, 1.33, 10.46], [-0.98, 11.73, 10.55], [-8.06, 7.6, 10.63], [-2.14, 9.11, 10.64], [-4.62, 3.29, 10.7], [-5.08, 8.36, 11.97], [-1.67, 4.32, 12.05], [-5.21, 14.86, 12.05], [0.7, 10.13, 12.2], [-4.43, 6.27, 12.29], [-1.48, 10.45, 12.29], [-3.66, 10.77, 12.37], [-6.62, 6.04, 12.52], [-7.19, 8.22, 12.53], [-3.79, 4.18, 12.61], [-1.28, 0.91, 13.86], [-0.83, 11.77, 13.94], [-3.79, 13.31, 13.94], [-1.98, 9.18, 14.02], [-4.63, 15.4, 14.1], [1.28, 11.22, 14.1], [-8.42, 7.46, 14.18], [-3.93, 7.13, 14.26], [2.51, 9.41, 14.26], [-7.59, 5.36, 14.34], [-3.66, 4.09, 15.59], [-1.67, 10.59, 15.67], [-0.97, 2.05, 15.67], [-6.36, 6.41, 15.82], [1.48, 8.36, 15.91], [-4.43, 12.54, 15.91], [0.45, 10.31, 15.99], [-4.94, 14.68, 16.14], [-4.24, 6.13, 16.15], [-2.25, 12.63, 16.23], [1.67, 11.36, 17.48], [-8.42, 7.31, 17.56], [-1.98, 9.59, 17.56], [2.51, 9.26, 17.64], [-1.28, 1.32, 17.72], [-7.19, 5.5, 17.72], [-3.93, 7.54, 17.8], [-2.12, 3.41, 17.88], [-5.08, 4.95, 17.88], [-10.54, 7.45, 17.96], [-2.12, 12.54, 19.24], [1.27, 8.51, 19.3], [0.72, 10.72, 19.34], [-2.26, 5.94, 19.46], [-1.47, 10.44, 19.54], [-4.43, 6.25, 19.51], [-6.62, 6.59, 19.6], [-0.7, 1.84, 19.76], [-4.22, 12.41, 19.73], [-0.85, 8.36, 19.83], [-7.16, 5.13, 21.14], [-3.86, 7.59, 21.18], [2.07, 9.18, 21.2], [-4.96, 4.98, 21.24], [1.28, 11.22, 21.42], [-4.58, 15.46, 21.33], [-2.49, 3.25, 21.49], [-0.95, 11.28, 21.57], [-3.44, 13.6, 21.56], [-1.59, 1.19, 21.71], [-9.59, 8.39, 22.67], [-4.65, 6.52, 22.84], [-6.81, 6.38, 22.78], [-3.41, 10.53, 22.99], [-1.44, 4.19, 23.04], [-7.42, 8.41, 23.1], [-2.67, 5.88, 22.99], [0.85, 10.41, 23.67], [-1.28, 10.2, 23.32], [3.61, 8.41, 23.27], [1.59, 5.9, 42.94], [-3.08, 3.81, 43.71], [-1.88, 3.81, 41.38], [-0.32, 5.9, 41.23], [-4.79, 5.91, 39.05], [-3.25, 3.82, 39.11], [-1.85, 3.82, 36.88], [-0.32, 5.91, 36.88], [1.11, 5.91, 34.68], [-3.27, 3.82, 34.68], [-1.85, 3.82, 32.48], [-0.32, 5.91, 32.48], [1.2, 5.85, 30.39], [-3.34, 3.81, 30.34], [-1.86, 3.78, 28.21], [-0.48, 5.95, 28.42], [1.29, 5.9, 26.67], [-2.92, 3.84, 25.83], [-4.32, 10.08, 42.94], [-8.99, 7.99, 43.71], [-7.79, 7.99, 41.38], [-6.24, 10.08, 41.23], [1.12, 1.73, 39.05], [-9.16, 8.0, 39.11], [-7.76, 8.0, 36.88], [-6.23, 10.09, 36.88], [-4.8, 10.09, 34.68], [-9.18, 8.0, 34.68], [-7.76, 8.0, 32.48], [-6.23, 10.09, 32.48], [-4.96, 10.13, 30.15], [-9.16, 7.96, 30.28], [-7.74, 8.11, 28.08], [-6.08, 10.05, 27.8], [-4.19, 9.66, 24.72], [-9.12, 7.96, 25.82], [-10.23, 10.08, 42.94], [2.83, 7.99, 43.71], [4.03, 7.99, 41.38], [-0.32, 1.72, 41.23], [1.12, 10.09, 39.05], [2.66, 8.0, 39.11], [4.06, 8.0, 36.88], [-0.32, 1.73, 36.88], [1.11, 1.73, 34.68], [2.64, 8.0, 34.68], [4.06, 8.0, 32.48], [-0.32, 1.73, 32.48], [-10.63, 10.08, 30.38], [2.61, 8.01, 30.34], [4.06, 7.91, 28.19], [-0.35, 1.68, 28.27], [-10.29, 10.09, 26.58], [2.65, 7.92, 26.02], [-4.32, 5.9, 42.94], [-3.08, 12.17, 43.71], [-1.88, 12.17, 41.38], [-6.24, 5.9, 41.23], [-4.79, 14.27, 39.05], [-3.25, 12.18, 39.11], [-1.85, 12.18, 36.88], [-6.23, 5.91, 36.88], [-4.8, 5.91, 34.68], [-3.27, 12.18, 34.68], [-1.85, 12.18, 32.48], [-6.23, 5.91, 32.48], [-4.82, 5.95, 30.28], [-3.28, 12.16, 30.26], [-1.88, 12.15, 28.05], [-6.23, 5.94, 28.05], [-4.21, 5.96, 26.49], [-3.2, 12.1, 25.75], [-4.32, 14.26, 42.94], [-8.99, 12.17, 43.71], [-7.79, 12.17, 41.38], [-6.24, 14.26, 41.23], [1.12, 5.91, 39.05], [2.66, 3.82, 39.11], [-7.76, 12.18, 36.88], [-6.23, 14.27, 36.88], [-4.8, 14.27, 34.68], [2.64, 3.82, 34.68], [-7.76, 12.18, 32.48], [-6.23, 14.27, 32.48], [-4.84, 14.24, 30.21], [-9.08, 12.15, 30.22], [-7.67, 12.07, 27.94], [-6.19, 14.23, 27.9], [-4.92, 14.31, 25.51], [2.57, 3.92, 25.72], [1.59, 10.08, 42.94], [-3.08, 7.99, 43.71], [-1.88, 7.99, 41.38], [-0.32, 10.08, 41.23], [-4.79, 10.09, 39.05], [-3.25, 8.0, 39.11], [-1.85, 8.0, 36.88], [-0.32, 10.09, 36.88], [1.11, 10.09, 34.68], [-3.27, 8.0, 34.68], [-1.85, 8.0, 32.48], [-0.32, 10.09, 32.48], [1.04, 10.09, 30.22], [-3.32, 8.08, 30.31], [-1.85, 8.21, 28.16], [-0.19, 10.18, 27.89], [1.37, 10.21, 25.58], [-2.65, 7.85, 25.72]], "largest_force_eV_per_A": 0.02}, "notes_on_the_results": {"known_limit": "Where our DFT code holds a lanthanide's 4f shell in the core, it uses pslibrary's PAW files with an added f projector. That projector was set by agreement with VASP, so a repeat in VASP isn't wholly independent. Our DFT code often warns that a k-mesh, which is shifted off Γ, lacks the crystal's symmetry. For 107 bulk crystals with that warning, the HSE06 gaps were within 0.1 eV of VASP's. Its effect on the slabs is untested. ", "warnings": ["The joined cell has rearranged, moving an atom of Zn in ZnTe by 1.4 Å, and another search could end elsewhere."]}, "run_times": ["structure search with the learned potential PET-MAD and D3 (308 atoms): 921 s on 16 vCPUs (AMD EPYC).", "r²SCAN+rVV10 potentials and edges of a bulk crystal in our DFT code (40 atoms): 13 s on 16 vCPUs (AMD EPYC).", "HSE06 band edges of a bulk crystal in our DFT code (40 atoms): 102 s on 60 vCPUs (AMD EPYC).", "r²SCAN+rVV10 potentials and edges of a bulk crystal in our DFT code (2 atoms): 4 s on 16 vCPUs (AMD EPYC).", "HSE06 band edges of a bulk crystal in our DFT code (2 atoms): 26 s on 16 vCPUs (Intel Xeon).", "r²SCAN+rVV10 relaxation of a slab in our DFT code, 3 runs (308 atoms): 7,774 to 12,715 s each on 60 vCPUs (Intel Xeon).", "r²SCAN+rVV10 single point of a slab in our DFT code, 2 runs (308 atoms): 951 to 2,776 s each on 60 vCPUs (AMD EPYC, Intel Xeon).", "r²SCAN+rVV10 relaxation of a slab in our DFT code, 2 runs (200 atoms): 1,667 to 2,864 s each on 16 vCPUs (AMD EPYC, Intel Xeon).", "r²SCAN+rVV10 single point of a slab in our DFT code, 2 runs (200 atoms): 405 to 816 s each on 16 vCPUs (AMD EPYC, Intel Xeon).", "r²SCAN+rVV10 relaxation of a slab in our DFT code (108 atoms): 98 s on 16 vCPUs (Intel Xeon).", "r²SCAN+rVV10 single point of a slab in our DFT code (108 atoms): 81 s on 16 vCPUs (AMD EPYC)."]}